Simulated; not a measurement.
{"series": "Wet etching by HF₂⁻ with NH₄⁺, with 3 further water molecules: Si–OSiH₃, with OH or OSiH₃ on the centre", "what_changes": "the number of OSiH₃ groups on the centre", "about": "These values are gathered from the members' own records, and the series may have further members that aren't given here. A pair of members is compared in the methods that have both. The methods disagree on it if two put it in opposite orders, each by more than any stated margin, and it's otherwise too close to tell if one is within that margin. Signs are counted likewise. A percentage is null where the mean size is within the margin. Agreement between methods doesn't show that they're right.", "quantities": [{"quantity": "the free-energy barrier at 25 °C, in kJ/mol, as the largest rise from the separate reactants, their complex or an intermediate", "methods_and_checks": ["Each cluster is a free molecule, whose name gives the bond that breaks after a dash, or as atoms 1 and 2 of its SMILES, and one step's rate isn't a film's etch rate. The functionals' values are def2-TZVPD single points by PySCF 2.15.1, in SMD water unless another continuum is named, on B3LYP-D4's structures, which a learned potential proposed, and with B3LYP-D4's vibrations. Any CCSD(T) is Psi4 1.11's DLPNO, with MP2's correction to the basis limit and ωB97M-V's solvation. The separate reactants are the cluster alone, and the etchant with its waters, each at 1 mol/L but for water, which is pure. Every method's barrier is along the path whose top is the lowest found by ωB97M-V, though it may start from a minimum beside that path, and every method's highest free energy is on that same path, which needn't be the lowest by the other methods. These calculations missed their check against measurements. ωB97M-V's barriers are 13 kJ/mol (17%) off on average for molecules in water, and order 49 of 53 clearly different pairs rightly, but its differences are about as far off as the measured ones are large. Against films' etch rates it's 27 kJ/mol (30%) off for Si, Ge and their compounds, and 44 (54%) too low for metals' oxides. It orders only 24 of 35 clear pairs of films rightly, and wrongly makes nitride faster than silica in dilute HF, and Ge slower than Si in H₂O₂.", "The etchant's parts start together, and the cost of bringing them together from a dilute bath is left out."], "members": [{"member": "Si(OH)₃–OSiH₃", "note": "Associative. Its zero leaves out the coming together of HF₂⁻ and NH₄⁺ from a dilute bath, whose free energy is +11 kJ/mol by ωB97M-V at 1 mol/L, from three waters round each.", "ωB97M-V": 49.9}, {"member": "Si(OSiH₃)₃–OSiH₃", "note": "Associative. Its zero leaves out the coming together of HF₂⁻ and NH₄⁺ from a dilute bath, whose free energy is +11 kJ/mol by ωB97M-V at 1 mol/L, from three waters round each.", "ωB97M-V": 60.5, "PBE0-D3(BJ)": 62.4, "r²SCAN-D4": 52.5, "LC-ωPBE-D3(BJ)": 58.0, "ωB97M-V in C-PCM": 69.2}]}, {"quantity": "the path's highest free energy above the separate reactants at 25 °C, in kJ/mol", "methods_and_checks": ["Each cluster is a free molecule, whose name gives the bond that breaks after a dash, or as atoms 1 and 2 of its SMILES, and one step's rate isn't a film's etch rate. The functionals' values are def2-TZVPD single points by PySCF 2.15.1, in SMD water unless another continuum is named, on B3LYP-D4's structures, which a learned potential proposed, and with B3LYP-D4's vibrations. Any CCSD(T) is Psi4 1.11's DLPNO, with MP2's correction to the basis limit and ωB97M-V's solvation. The separate reactants are the cluster alone, and the etchant with its waters, each at 1 mol/L but for water, which is pure. Every method's barrier is along the path whose top is the lowest found by ωB97M-V, though it may start from a minimum beside that path, and every method's highest free energy is on that same path, which needn't be the lowest by the other methods. These calculations missed their check against measurements. ωB97M-V's barriers are 13 kJ/mol (17%) off on average for molecules in water, and order 49 of 53 clearly different pairs rightly, but its differences are about as far off as the measured ones are large. Against films' etch rates it's 27 kJ/mol (30%) off for Si, Ge and their compounds, and 44 (54%) too low for metals' oxides. It orders only 24 of 35 clear pairs of films rightly, and wrongly makes nitride faster than silica in dilute HF, and Ge slower than Si in H₂O₂.", "The etchant's parts start together, and the cost of bringing them together from a dilute bath is left out."], "members": [{"member": "Si(OH)₃–OSiH₃", "ωB97M-V": 49.9}, {"member": "Si(OSiH₃)₃–OSiH₃", "ωB97M-V": 60.5, "PBE0-D3(BJ)": 62.4, "r²SCAN-D4": 52.5, "LC-ωPBE-D3(BJ)": 58.0, "ωB97M-V in C-PCM": 69.2}]}]}